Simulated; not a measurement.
{"formula": "Y2Pt4In3Si", "space_group": "P-4m2", "property": "orbital make-up of the electronic states", "method": {"name": "r²SCAN, with Löwdin's projections of the states", "program": "our DFT code", "known_error": "In our tests on 61 crystals, our DFT code and VASP agreed within 0.05 eV on a centre and 1 point on a share nine times in ten, but another choice of orbitals often changes a share by 10 to 60% of itself, and typically moves a centre by 0.1 eV, or by 0.3 for an early metal's d and 0.7 for a metal's p."}, "notes": ["Our DFT code projects the states on free atoms' orbitals, made orthogonal by Löwdin's method, and our own script averages over energy, so counts and shares are approximate.", "A shell's centre is the mean energy of the middle 80% of its filled states, over all its element's atoms, and its marks are the means around their 10% and 90% points. Its count includes its share of the bonds, so a formally empty shell has one too.", "Energies are from the Fermi level, and states are counted down to −12 eV, or −17 for Y 4d, In 5s, In 5p and Si 3p. A shell may have gaps between its marks, so its centre is a mean and needn't be a level. Weight in a distant band can pull a mark far out, and the centre too.", "Densities of states are of both spins, and are converged to about 5%, except beside narrow peaks and in dips. Those at the Fermi level are averaged over about 0.1 eV, so beside a steep edge they take in its tail.", "The rest of the states lies in shells that aren't named, such as most elements' outer s, or in no orbital, as between the atoms. Most metals' empty p shells aren't projected on, so their neighbours' counts and shares take in part of that weight.", "The d shell of Y is wide enough to take in part of the neighbours' states, so its weight in the filled states and at the Fermi level can be too high.", "These states are calculated without spin–orbit coupling, which would split In 5p and Pt 5d."], "values": {"filled_shells": {"Y 4d": {"electrons_per_atom": 1.9, "centre_eV": -2.62, "lower_mark_eV": -6.6, "upper_mark_eV": -0.4}, "Pt 5d": {"electrons_per_atom": 9.0, "centre_eV": -3.54, "lower_mark_eV": -5.2, "upper_mark_eV": -1.9}, "In 5s": {"electrons_per_atom": 1.2, "centre_eV": -6.46, "lower_mark_eV": -8.9, "upper_mark_eV": -1.7}, "In 5p": {"electrons_per_atom": 2.2, "centre_eV": -3.44, "lower_mark_eV": -7.1, "upper_mark_eV": -0.6}, "Si 3p": {"electrons_per_atom": 2.9, "centre_eV": -3.87, "lower_mark_eV": -7.4, "upper_mark_eV": -0.7}}, "states_at_the_fermi_level_per_eV_per_atom": 0.32, "mean_states_per_eV_per_atom_in_ranges_from_the_fermi_level": {"−1.5 to 0 eV": 0.47, "−0.3 to 0 eV": 0.33, "0 to 0.3 eV": 0.35, "0 to 1.5 eV": 0.43}, "shares_at_the_fermi_level_percent": {"Y 4d": 33, "In 5p": 28, "Pt 5d": 21, "Si 3p": 6, "In 5s": 3, "the rest": 8}, "states_at_the_fermi_level_per_eV_per_atom_of_its_element": {"Y 4d": 0.52, "Pt 5d": 0.17, "In 5s": 0.036, "In 5p": 0.3, "Si 3p": 0.2}}, "structure": {"cell": {"a": 4.216, "c": 11.528}, "sites": [["Y", "2g", 0, 0.5, 0.2723], ["Pt", "1a", 0, 0, 0], ["Pt", "1b", 0.5, 0.5, 0], ["Pt", "2g", 0, 0.5, 0.6325], ["In", "1c", 0.5, 0.5, 0.5], ["In", "2g", 0, 0.5, 0.8592], ["Si", "1d", 0, 0, 0.5]], "relaxed_in": "r²SCAN", "starting_structure": "a guess, made by putting other elements into a known structure and scaling its cell"}, "ground_state": {"method": "r²SCAN", "program": "our DFT code", "energy_above_hull_meV_per_atom": 229, "magnetic_order": "none"}, "notes_on_the_results": {"notes": ["Within 1.5 eV of the Fermi level the density of states, per eV and atom and averaged over about 0.1 eV, is highest (0.59) at +0.50 eV. Within 1.5 eV of the Fermi level it is lowest (0.32) at the Fermi level."]}, "run_times": {"this_property": ["Our DFT code, r²SCAN single point with density of states (10 atoms, 243 k-points, 1,536-point k-mesh for the density of states): 31 s on 16 vCPUs (AMD EPYC)."]}}